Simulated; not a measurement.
{"material": "Cmmm Nb₅B₆(010) on Fm-3m SrSe(100)", "family": "metals on semiconductors and insulators", "design": {"substrate": "SrSe", "film": "Nb5B6", "fit": 1}, "method": "One abrupt interface between two stoichiometric slabs in vacuum, at 0 K, with the film strained to the substrate. Indices are on the axes of each space group's standard setting. Each crystal was relaxed beforehand in r²SCAN+rVV10 in VASP. The learned potential PET-MAD ranked its faces and endings, and with D3 chose the arrangement, and but for magnetic metals and some other magnets set the film's thinning and inner displacements and each slab's far face, which DFT holds as they are. r²SCAN+rVV10 in our DFT code (PAW, 480 eV, dipole correction) relaxed up to 6 Å on each side of the interface, and the same atoms of each slab alone, for up to three pairs of endings. The values are those of the pair with the highest work of separation less the cost of its two cuts, which is the potential's less what the bare slabs gain in DFT. Band edges are those of the unstrained bulk crystals in HSE06, plus any spin–orbit shift from r²SCAN in VASP, lined up by the atoms' potentials in each slab's middle, and followed to the interface along any field there.", "check_against_measurements": {"summary": "The barriers were compared with published measurements on 249 pairs, whatever face was measured and with a pair's two barriers related by its measured gap, and were 0.45 eV off for electrons and 0.53 for holes (root mean square), with the largest misses on wide gaps. Their differences between two substrates under one metal beat predicting none, though for electrons only narrowly without the gaps of over 5 eV, but those between two metals on one substrate didn't: they were 0.44 eV off against 0.38, though 70% of those measured at 0.2 eV or more had the right sign. The works were compared with those of 62 pairs, mostly from liquid drops on ceramics or glass and then raised by 28% (the median by which the solid metals' calculated surface energies exceed their liquids' measured surface tensions), and were 0.76 J/m² too high on average, most of all on nitrides, SiC and diamond, and their differences were worse than predicting none (1.04 against 0.54 J/m²). The dipole is unchecked. Where two metals' barriers were calculated to differ by 0.65 eV or more, the measured difference was typically a third of that, so a ranking of metals is the calculation's, and may not hold in real contacts. The 25 electron barriers that were calculated at 0.6 eV or less, with 1.5 eV or more for holes, were 0.5 eV too low on average. About a fifth of the library was added after this comparison: most of its magnets, ordered alloys and semimetals, every crystal of over 24 atoms, and those with Pr, Nd or a noble gas. Eleven electron barriers with those metals, seven of them Cr's, were then 0.77 eV off, or 0.43 without Cr on BN, which was 2.2 eV too low. Three more were stopped unfinished.", "properties": {"electron barrier": {"bar": "missed, with an error in a change of substrate of 0.63 eV, against a bar of 0.40 and 1.31 for predicting no change", "least_change_taken_as_resolved": "0.65 eV"}, "hole barrier": {"bar": "missed, with an error in a change of substrate of 0.80 eV, against a bar of 0.40 and 1.71 for predicting no change", "least_change_taken_as_resolved": "0.8 eV"}}, "failed": {"a barrier's change between two metals on one substrate": "an error of 0.44 eV, against a bar of 0.40 and 0.38 for predicting no change", "work of separation": "an error in a change of 1.04 J/m², against a bar of 0.45 and 0.54 for predicting no change"}}, "known_limit": "Against measurements of liquid metals on crystals with a gap, this method's works of separation did worse than predicting no change. They are those of ideal, clean faces, and can be many times the measured ones, above all on diamond, SiC and nitrides. Our DFT code often warns that a k-mesh, which is shifted off Γ, lacks the crystal's symmetry. For 107 bulk crystals with that warning, the HSE06 gaps were within 0.1 eV of VASP's. Its effect on the slabs is untested.", "warnings": ["Nothing tests how far the two crystals would react in time, or whether this interface could be grown. Other faces, endings or oxygen contents can give very different values."], "substrate": {"formula": "SrSe", "space_group": "Fm-3m", "lattice_lengths_A": [6.251, 6.251, 6.251], "face": "(100)", "cells_in_the_ending": 1, "outer_planes_before_relaxing": "SrSe, SrSe at 3.1 Å", "on_the_relaxed_bare_face": "each element's outermost atom lies at a depth of 0.0 Å for Se and 0.1 Å for Sr", "hse06_gap_eV": 2.94, "r2scan_rvv10_gap_without_spin_orbit_coupling_eV": 2.6, "spin_orbit_coupling_included": true, "bare_ionisation_energy_eV": 4.92, "bare_electron_affinity_eV": 1.98}, "film": {"formula": "Nb5B6", "space_group": "Cmmm", "lattice_lengths_A": [3.152, 22.757, 3.299], "face": "(010)", "cells_in_the_ending": 1, "outer_planes_before_relaxing": "Nb, B at 0.7 Å, B at 1.8 Å, Nb at 2.5 Å", "on_the_relaxed_bare_face": "each element's outermost atom lies at a depth of 0.0 Å for Nb and 0.7 Å for B", "note": "The lattice lengths are the unstrained crystal's, and the bare levels the strained film's.", "bare_work_function_eV": 3.84}, "fit": "9 cells of Nb₅B₆(010) on 5 of SrSe(100), with [001] along [01-3], in 97.7 Å² and 258 atoms; the film is strained by +4.5% and −0.1% in the plane and −0.7% along its normal", "values": {"electron_barrier_eV": 0.26, "hole_barrier_eV": 2.68, "work_of_separation_J_per_m2": 1.17, "shortest_distance_across_A": 2.69, "interface_dipole_eV": 1.6}, "standard_errors": {"work_of_separation_J_per_m2": 0.01, "interface_dipole_eV": 0.03}, "definitions": {"electron_barrier_eV": "The substrate's conduction edge less the Fermi level.", "hole_barrier_eV": "The Fermi level less the substrate's valence edge.", "work_of_separation_J_per_m2": "The energy to part the interface into two relaxed slabs, with the film still strained.", "shortest_distance_across_A": "The shortest distance between an atom of the substrate and one of the film.", "interface_dipole_eV": "How far joining raises the film's levels against the substrate's, from where a common vacuum level puts them.", "standard_errors": "Rough allowances for tied endings, a field in a slab, charge in r²SCAN's bands or a semimetal's gap on the k-mesh. They aren't statistical, and leave out the method's own error."}, "search": ["the learned potential PET-MAD, with D3's dispersion, relaxed 32 placings of 2 pairs of endings, and has a work of separation of 1.25 J/m² for this one", "SrSe ends, before relaxing and in one cell of its face, in SrSe, SrSe at 3.1 Å", "Nb₅B₆ ends, before relaxing and in one cell of its face, in Nb, B at 0.7 Å, B at 1.8 Å, Nb at 2.5 Å"], "other_endings": ["in the same DFT with Nb₅B₆ ending in Nb, B at 0.7 Å, B at 1.7 Å, Nb at 2.6 Å, which ranks 0.00 J/m² behind: electron barrier 0.26 eV, hole barrier 2.68 eV, dipole +1.66 eV and work of separation 1.16 J/m², with a bare work function of 3.90 eV for Nb₅B₆ and Nb–Se nearest across (its joined cell's furthest atom, of Se, moved 0.24 Å)", "another pair of endings ties with the first, in this ranking or in the potential's alone, so its values could have come first"], "bonding": "shortest distance across 2.69 Å (Nb–Se, the film's atom first); contacts within 1.17 times their covalent radii and 0.7 Å of both atoms' shortest: Nb–Se 9.2 per nm² at 2.69–3.21 Å, Nb–Sr 6.1 per nm² at 3.15–3.57 Å, B–Sr 1.0 per nm² at 3.17 Å", "structure": {"cell_A": [[4.42, 8.84, 0.0], [-8.84, 4.42, 0.0], [0.0, 0.0, 53.76]], "symbols": "Sr Se Sr Se Sr Se Sr Se Sr Se Sr Se Sr Se Sr Se Sr Se Sr Se Sr Se Sr Se Sr Se Sr Se Sr Se Sr Se Sr Se Sr Se Sr Se Sr Se Sr Se Sr Se Sr Se Sr Se Sr Se Sr Se Sr Se Sr Se Sr Se Sr Se Nb B B Nb B B Nb Nb B B Nb Nb B B Nb B B Nb Nb B B Nb Nb B B Nb B B Nb Nb B B Nb Nb B B Nb B B Nb Nb B B Nb Nb B B Nb B B Nb Nb B B Nb Nb B B Nb B B Nb Nb B B Nb Nb B B Nb B B Nb Nb B B Nb Nb B B Nb B B Nb Nb B B Nb Nb B B Nb B B Nb Nb B B Nb Nb B B Nb B B Nb Nb B B Nb Nb B B Nb B B Nb Nb B B Nb Nb B B Nb B B Nb Nb B B Nb Nb B B Nb B B Nb Nb B B Nb Nb B B Nb B B Nb Nb B B Nb Nb B B Nb B B Nb Nb B B Nb Nb B B Nb B B Nb Nb B B Nb Nb B B Nb B B Nb Nb B B Nb Nb B B Nb B B Nb Nb B B Nb", "substrate_atoms": 60, "positions_from_the_learned_potential_A": [[-2.21, 6.63, 7.48], [-4.42, 4.42, 7.4], [-4.42, 4.43, 10.52], [-2.21, 6.63, 10.54], [-2.21, 6.63, 13.65], [-4.42, 4.42, 13.65], [-4.42, 4.42, 16.78], [-2.21, 6.63, 16.78], [-2.22, 6.63, 19.88], [-4.41, 4.4, 19.88], [-4.59, 4.41, 22.89], [-2.38, 6.54, 23.28], [-2.21, 11.05, 7.48], [-4.42, 8.84, 7.4], [-4.42, 8.85, 10.52], [-2.21, 11.05, 10.54], [-2.21, 11.05, 13.65], [-4.42, 8.84, 13.65], [-4.42, 8.84, 16.78], [-2.21, 11.05, 16.78], [-2.21, 11.05, 19.88], [-4.41, 8.86, 19.88], [-4.38, 8.71, 22.9], [-2.27, 11.18, 23.27], [-6.63, 6.63, 7.48], [0.0, 0.0, 7.4], [-8.84, 4.43, 10.52], [-6.63, 6.63, 10.54], [-6.63, 6.63, 13.65], [0.0, 0.0, 13.65], [0.0, 0.0, 16.78], [-6.63, 6.63, 16.78], [-6.64, 6.63, 19.82], [4.4, 8.81, 19.88], [-0.03, 0.12, 22.9], [-6.65, 6.64, 22.83], [2.21, 6.63, 7.48], [0.0, 4.42, 7.4], [0.0, 4.43, 10.52], [2.21, 6.63, 10.54], [2.21, 6.63, 13.65], [0.0, 4.42, 13.65], [0.0, 4.42, 16.78], [2.21, 6.63, 16.78], [2.2, 6.62, 19.89], [-0.03, 4.43, 19.88], [0.09, 4.44, 22.9], [2.26, 6.46, 23.27], [-2.21, 2.21, 7.48], [0.0, 8.84, 7.4], [0.0, 8.85, 10.52], [-2.21, 2.21, 10.54], [-2.21, 2.21, 13.65], [0.0, 8.84, 13.65], [0.0, 8.84, 16.78], [-2.21, 2.21, 16.78], [-2.21, 2.2, 19.89], [-0.01, 8.83, 20.02], [0.0, 8.81, 23.12], [-2.09, 2.25, 23.29], [-2.94, 10.27, 46.36], [-3.67, 12.48, 45.69], [-2.2, 11.75, 44.73], [-4.41, 11.01, 43.85], [-2.2, 11.75, 42.95], [-0.72, 11.01, 42.0], [-2.93, 10.27, 41.28], [-3.67, 12.48, 39.46], [-2.93, 10.27, 38.75], [-1.46, 9.54, 37.68], [-2.2, 11.75, 36.96], [-4.41, 11.01, 35.15], [-2.2, 11.75, 34.43], [-3.67, 12.48, 33.46], [-2.93, 10.27, 32.56], [-0.72, 11.01, 31.67], [-2.2, 11.75, 30.71], [-4.41, 11.01, 30.0], [-2.19, 11.76, 28.16], [-4.41, 11.01, 27.49], [-2.95, 10.2, 26.46], [-3.54, 12.35, 25.75], [-5.88, 4.38, 46.36], [-6.62, 6.59, 45.69], [-5.15, 5.85, 44.73], [-7.36, 5.12, 43.85], [-5.15, 5.85, 42.95], [-3.67, 5.12, 42.0], [-5.88, 4.38, 41.28], [-6.62, 6.59, 39.46], [-5.88, 4.38, 38.75], [-4.41, 3.64, 37.68], [-5.14, 5.85, 36.96], [-7.35, 5.12, 35.15], [-5.14, 5.85, 34.43], [-6.62, 6.59, 33.46], [-5.88, 4.38, 32.56], [-3.67, 5.12, 31.67], [-5.14, 5.85, 30.71], [-7.35, 5.12, 30.0], [-5.15, 5.86, 28.15], [-7.34, 5.13, 27.39], [-5.83, 4.42, 26.38], [-6.62, 6.6, 25.61], [-4.41, 7.33, 46.36], [-5.15, 9.53, 45.69], [-3.67, 8.8, 44.73], [-5.88, 8.06, 43.85], [-3.67, 8.8, 42.95], [-2.2, 8.06, 42.0], [-4.41, 7.33, 41.28], [-5.14, 9.54, 39.46], [-4.41, 7.33, 38.75], [-2.93, 6.59, 37.68], [-3.67, 8.8, 36.96], [-5.88, 8.06, 35.15], [-3.67, 8.8, 34.43], [-5.14, 9.54, 33.46], [-4.41, 7.33, 32.56], [-2.2, 8.06, 31.67], [-3.67, 8.8, 30.71], [-5.89, 8.06, 30.0], [-3.68, 8.78, 28.18], [-5.9, 8.05, 27.4], [-4.47, 7.38, 26.38], [-5.28, 9.66, 25.76], [0.01, 8.8, 46.36], [-0.73, 11.01, 45.69], [0.75, 10.27, 44.73], [-1.46, 9.54, 43.85], [0.75, 10.27, 42.95], [2.22, 9.54, 42.0], [0.01, 8.8, 41.28], [-0.72, 11.01, 39.46], [0.01, 8.8, 38.75], [1.49, 8.06, 37.68], [0.75, 10.27, 36.96], [-1.46, 9.54, 35.15], [0.75, 10.27, 34.43], [-0.72, 11.01, 33.46], [0.01, 8.8, 32.56], [2.22, 9.54, 31.67], [0.75, 10.27, 30.71], [-1.46, 9.54, 30.0], [0.73, 10.26, 28.16], [-1.47, 9.52, 27.42], [0.01, 8.8, 26.31], [-0.84, 11.01, 25.71], [-2.94, 2.91, 46.36], [-3.67, 5.11, 45.69], [-2.2, 4.38, 44.73], [-4.41, 3.64, 43.85], [-2.2, 4.38, 42.95], [-0.72, 3.64, 42.0], [-2.93, 2.91, 41.28], [-3.67, 5.12, 39.46], [-2.93, 2.91, 38.75], [-1.46, 2.17, 37.68], [-2.2, 4.38, 36.96], [-4.41, 3.64, 35.15], [-2.2, 4.38, 34.43], [-3.67, 5.12, 33.46], [-2.93, 2.91, 32.56], [-0.72, 3.64, 31.67], [-2.2, 4.38, 30.71], [-4.41, 3.65, 30.0], [-2.2, 4.38, 28.19], [-4.41, 3.66, 27.41], [-3.01, 2.93, 26.46], [-3.54, 5.23, 25.75], [-1.46, 5.85, 46.36], [-2.2, 8.06, 45.69], [-0.73, 7.33, 44.73], [-2.94, 6.59, 43.85], [-0.73, 7.33, 42.95], [0.75, 6.59, 42.0], [-1.46, 5.85, 41.28], [-2.2, 8.06, 39.46], [-1.46, 5.85, 38.75], [0.01, 5.12, 37.68], [-0.72, 7.33, 36.96], [-2.93, 6.59, 35.15], [-0.72, 7.33, 34.43], [-2.2, 8.06, 33.46], [-1.46, 5.85, 32.56], [0.75, 6.59, 31.67], [-0.72, 7.33, 30.71], [-2.93, 6.59, 30.0], [-0.7, 7.34, 28.16], [-2.91, 6.6, 27.51], [-1.38, 5.83, 26.46], [-2.2, 7.97, 25.73], [2.96, 7.33, 46.36], [2.22, 9.53, 45.69], [3.69, 8.8, 44.73], [1.48, 8.06, 43.85], [3.69, 8.8, 42.95], [-3.67, 12.48, 42.0], [2.96, 7.33, 41.28], [2.22, 9.54, 39.46], [2.96, 7.33, 38.75], [-4.41, 11.01, 37.68], [3.7, 8.8, 36.96], [1.49, 8.06, 35.15], [3.7, 8.8, 34.43], [2.22, 9.54, 33.46], [2.96, 7.33, 32.56], [-3.67, 12.48, 31.67], [3.7, 8.8, 30.71], [1.49, 8.07, 30.0], [3.71, 8.81, 28.18], [1.5, 8.08, 27.43], [2.97, 7.4, 26.47], [2.23, 9.63, 25.73], [0.01, 1.43, 46.36], [-0.73, 3.64, 45.69], [0.75, 2.91, 44.73], [-1.46, 2.17, 43.85], [0.75, 2.91, 42.95], [-6.62, 6.59, 42.0], [0.01, 1.43, 41.28], [-0.72, 3.64, 39.46], [0.01, 1.43, 38.75], [-7.35, 5.12, 37.68], [0.75, 2.91, 36.96], [-1.46, 2.17, 35.15], [0.75, 2.91, 34.43], [-0.72, 3.64, 33.46], [0.01, 1.43, 32.56], [-6.62, 6.59, 31.67], [0.75, 2.91, 30.71], [-1.46, 2.17, 30.0], [0.76, 2.89, 28.15], [-1.48, 2.16, 27.51], [0.08, 1.37, 26.37], [-0.85, 3.53, 25.77], [1.48, 4.38, 46.36], [0.75, 6.59, 45.69], [2.22, 5.85, 44.73], [0.01, 5.12, 43.85], [2.22, 5.85, 42.95], [-5.14, 9.54, 42.0], [1.49, 4.38, 41.28], [0.75, 6.59, 39.46], [1.49, 4.38, 38.75], [-5.88, 8.06, 37.68], [2.22, 5.85, 36.96], [0.01, 5.12, 35.15], [2.22, 5.85, 34.43], [0.75, 6.59, 33.46], [1.49, 4.38, 32.56], [-5.14, 9.54, 31.67], [2.22, 5.85, 30.71], [0.02, 5.11, 30.0], [2.22, 5.84, 28.17], [0.02, 5.1, 27.42], [1.43, 4.34, 26.39], [0.86, 6.59, 25.72]], "relaxed_positions_A": [[-2.21, 6.63, 7.48], [-4.42, 4.42, 7.4], [-4.42, 4.43, 10.52], [-2.21, 6.63, 10.54], [-2.21, 6.63, 13.65], [-4.42, 4.42, 13.65], [-4.42, 4.42, 16.78], [-2.21, 6.63, 16.78], [-2.22, 6.64, 19.92], [-4.4, 4.41, 19.86], [-4.49, 4.39, 22.89], [-2.29, 6.61, 23.2], [-2.21, 11.05, 7.48], [-4.42, 8.84, 7.4], [-4.42, 8.85, 10.52], [-2.21, 11.05, 10.54], [-2.21, 11.05, 13.65], [-4.42, 8.84, 13.65], [-4.42, 8.84, 16.78], [-2.21, 11.05, 16.78], [-2.2, 11.05, 19.92], [-4.41, 8.86, 19.86], [-4.36, 8.74, 22.9], [-2.22, 11.14, 23.2], [-6.63, 6.63, 7.48], [0.0, 0.0, 7.4], [-8.84, 4.43, 10.52], [-6.63, 6.63, 10.54], [-6.63, 6.63, 13.65], [0.0, 0.0, 13.65], [0.0, 0.0, 16.78], [-6.63, 6.63, 16.78], [-6.63, 6.62, 19.87], [4.41, 8.81, 19.86], [-0.05, 0.08, 22.9], [-6.63, 6.62, 22.92], [2.21, 6.63, 7.48], [0.0, 4.42, 7.4], [0.0, 4.43, 10.52], [2.21, 6.63, 10.54], [2.21, 6.63, 13.65], [0.0, 4.42, 13.65], [0.0, 4.42, 16.78], [2.21, 6.63, 16.78], [2.2, 6.62, 19.92], [-0.02, 4.42, 19.86], [0.06, 4.43, 22.88], [2.22, 6.5, 23.2], [-2.21, 2.21, 7.48], [0.0, 8.84, 7.4], [0.0, 8.85, 10.52], [-2.21, 2.21, 10.54], [-2.21, 2.21, 13.65], [0.0, 8.84, 13.65], [0.0, 8.84, 16.78], [-2.21, 2.21, 16.78], [-2.2, 2.18, 19.93], [-0.0, 8.83, 19.95], [0.0, 8.82, 23.09], [-2.13, 2.19, 23.21], [-2.94, 10.28, 46.38], [-3.68, 12.49, 45.7], [-2.2, 11.75, 44.75], [-4.41, 11.02, 43.87], [-2.2, 11.75, 42.97], [-0.73, 11.02, 42.01], [-2.94, 10.28, 41.29], [-3.67, 12.49, 39.48], [-2.94, 10.28, 38.76], [-1.46, 9.54, 37.7], [-2.2, 11.75, 36.98], [-4.41, 11.02, 35.16], [-2.2, 11.75, 34.44], [-3.67, 12.49, 33.47], [-2.94, 10.28, 32.58], [-0.73, 11.02, 31.69], [-2.2, 11.75, 30.72], [-4.41, 11.02, 30.02], [-2.2, 11.76, 28.18], [-4.41, 11.02, 27.5], [-2.95, 10.2, 26.47], [-3.55, 12.35, 25.76], [-5.89, 4.38, 46.38], [-6.63, 6.59, 45.7], [-5.15, 5.86, 44.75], [-7.36, 5.12, 43.87], [-5.15, 5.86, 42.97], [-3.68, 5.12, 42.01], [-5.88, 4.39, 41.29], [-6.62, 6.6, 39.48], [-5.88, 4.39, 38.76], [-4.41, 3.65, 37.7], [-5.15, 5.86, 36.98], [-7.36, 5.12, 35.16], [-5.15, 5.86, 34.44], [-6.62, 6.6, 33.47], [-5.88, 4.39, 32.58], [-3.67, 5.12, 31.69], [-5.15, 5.86, 30.72], [-7.35, 5.12, 30.02], [-5.16, 5.86, 28.16], [-7.34, 5.12, 27.4], [-5.85, 4.42, 26.42], [-6.62, 6.6, 25.61], [-4.41, 7.33, 46.38], [-5.15, 9.54, 45.7], [-3.68, 8.8, 44.75], [-5.89, 8.07, 43.87], [-3.68, 8.81, 42.97], [-2.2, 8.07, 42.01], [-4.41, 7.33, 41.29], [-5.15, 9.54, 39.48], [-4.41, 7.33, 38.76], [-2.94, 6.59, 37.7], [-3.68, 8.81, 36.98], [-5.89, 8.07, 35.16], [-3.68, 8.81, 34.44], [-5.15, 9.54, 33.47], [-4.41, 7.33, 32.58], [-2.2, 8.07, 31.69], [-3.67, 8.8, 30.72], [-5.89, 8.07, 30.02], [-3.69, 8.8, 28.18], [-5.9, 8.07, 27.4], [-4.47, 7.38, 26.42], [-5.27, 9.68, 25.77], [0.01, 8.8, 46.38], [-0.73, 11.01, 45.7], [0.74, 10.28, 44.75], [-1.47, 9.54, 43.87], [0.74, 10.28, 42.97], [2.22, 9.54, 42.01], [0.01, 8.81, 41.29], [-0.73, 11.02, 39.48], [0.01, 8.81, 38.76], [1.48, 8.07, 37.7], [0.75, 10.28, 36.98], [-1.46, 9.54, 35.16], [0.75, 10.28, 34.44], [-0.73, 11.02, 33.47], [0.01, 8.81, 32.58], [2.22, 9.54, 31.69], [0.75, 10.28, 30.72], [-1.46, 9.54, 30.01], [0.75, 10.27, 28.13], [-1.47, 9.54, 27.41], [0.0, 8.81, 26.26], [-0.86, 11.06, 25.68], [-2.94, 2.91, 46.38], [-3.68, 5.12, 45.7], [-2.2, 4.38, 44.75], [-4.41, 3.65, 43.87], [-2.2, 4.39, 42.97], [-0.73, 3.65, 42.01], [-2.94, 2.91, 41.29], [-3.67, 5.12, 39.48], [-2.94, 2.91, 38.76], [-1.46, 2.17, 37.7], [-2.2, 4.39, 36.98], [-4.41, 3.65, 35.16], [-2.2, 4.39, 34.44], [-3.67, 5.12, 33.47], [-2.94, 2.91, 32.58], [-0.73, 3.65, 31.69], [-2.2, 4.38, 30.72], [-4.41, 3.65, 30.01], [-2.2, 4.38, 28.17], [-4.42, 3.66, 27.43], [-3.05, 2.96, 26.4], [-3.57, 5.22, 25.79], [-1.47, 5.86, 46.38], [-2.2, 8.07, 45.7], [-0.73, 7.33, 44.75], [-2.94, 6.6, 43.87], [-0.73, 7.33, 42.97], [0.75, 6.6, 42.01], [-1.46, 5.86, 41.29], [-2.2, 8.07, 39.48], [-1.46, 5.86, 38.76], [0.01, 5.12, 37.7], [-0.73, 7.33, 36.98], [-2.94, 6.6, 35.16], [-0.73, 7.33, 34.44], [-2.2, 8.07, 33.47], [-1.46, 5.86, 32.58], [0.75, 6.6, 31.69], [-0.73, 7.33, 30.72], [-2.93, 6.59, 30.01], [-0.73, 7.34, 28.14], [-2.96, 6.62, 27.52], [-1.36, 5.81, 26.41], [-2.23, 7.98, 25.74], [2.95, 7.33, 46.38], [2.22, 9.54, 45.7], [3.69, 8.8, 44.75], [1.48, 8.07, 43.87], [3.69, 8.81, 42.97], [-3.68, 12.49, 42.01], [2.96, 7.33, 41.29], [2.22, 9.54, 39.48], [2.96, 7.33, 38.76], [-4.41, 11.01, 37.7], [3.69, 8.81, 36.98], [1.48, 8.07, 35.16], [3.69, 8.81, 34.44], [2.22, 9.54, 33.47], [2.96, 7.33, 32.58], [-3.67, 12.49, 31.69], [3.69, 8.8, 30.72], [1.48, 8.07, 30.01], [3.71, 8.81, 28.18], [1.49, 8.07, 27.42], [2.97, 7.41, 26.47], [2.24, 9.64, 25.74], [0.01, 1.44, 46.38], [-0.73, 3.65, 45.7], [0.74, 2.91, 44.75], [-1.47, 2.18, 43.87], [0.74, 2.91, 42.97], [-6.62, 6.6, 42.01], [0.01, 1.44, 41.29], [-0.73, 3.65, 39.48], [0.01, 1.44, 38.76], [-7.36, 5.12, 37.7], [0.75, 2.91, 36.98], [-1.46, 2.18, 35.16], [0.75, 2.91, 34.44], [-0.73, 3.65, 33.47], [0.01, 1.44, 32.58], [-6.62, 6.6, 31.69], [0.75, 2.91, 30.72], [-1.47, 2.18, 30.01], [0.76, 2.91, 28.16], [-1.43, 2.15, 27.52], [0.06, 1.39, 26.42], [-0.84, 3.55, 25.79], [1.48, 4.38, 46.38], [0.74, 6.59, 45.7], [2.22, 5.86, 44.75], [0.01, 5.12, 43.87], [2.22, 5.86, 42.97], [-5.15, 9.54, 42.01], [1.48, 4.39, 41.29], [0.75, 6.6, 39.48], [1.48, 4.39, 38.76], [-5.88, 8.07, 37.7], [2.22, 5.86, 36.98], [0.01, 5.12, 35.16], [2.22, 5.86, 34.44], [0.75, 6.6, 33.47], [1.48, 4.39, 32.58], [-5.15, 9.54, 31.69], [2.22, 5.86, 30.72], [0.01, 5.12, 30.01], [2.22, 5.85, 28.18], [0.02, 5.11, 27.43], [1.44, 4.36, 26.42], [0.87, 6.56, 25.68]], "largest_force_eV_per_A": 0.045}, "run_times": ["structure search with the learned potential PET-MAD and D3 (258 atoms): 276 s on 16 vCPUs (AMD EPYC).", "r²SCAN+rVV10 potentials and edges of a bulk crystal in our DFT code (2 atoms): 7 s on 16 vCPUs (Intel Xeon).", "HSE06 band edges of a bulk crystal in our DFT code (2 atoms): 6 s on 16 vCPUs (AMD EPYC).", "r²SCAN+rVV10 relaxation of a slab in our DFT code, 5 runs (60 to 258 atoms): 25 to 942 s each on 16 vCPUs (AMD EPYC, Intel Xeon).", "r²SCAN+rVV10 single point of a slab in our DFT code, 2 runs (258 atoms): 340 to 435 s each on 60 vCPUs (AMD EPYC).", "r²SCAN+rVV10 single point of a slab in our DFT code, 3 runs (60 to 198 atoms): 74 to 186 s each on 16 vCPUs (Intel Xeon)."]}